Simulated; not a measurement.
{"material": "P6/mmm ThIr₅(10-10) on P-42₁m BaTe₃(100)", "family": "metals on semiconductors and insulators", "design": {"substrate": "BaTe3", "film": "ThIr5", "fit": 1}, "method": "One abrupt interface between two stoichiometric slabs in vacuum, at 0 K, with the film strained to the substrate. Indices are on the axes of each space group's standard setting. Each crystal was relaxed beforehand in r²SCAN+rVV10 in VASP. The learned potential PET-MAD ranked its faces and endings, and with D3 chose the arrangement, and but for magnetic metals and some other magnets set the film's thinning and inner displacements and each slab's far face, which DFT holds as they are. r²SCAN+rVV10 in our DFT code (PAW, 480 eV, dipole correction) relaxed up to 6 Å on each side of the interface, and the same atoms of each slab alone, for up to three pairs of endings. The values are those of the pair with the highest work of separation less the cost of its two cuts, which is the potential's less what the bare slabs gain in DFT. Band edges are those of the unstrained bulk crystals in HSE06, plus any spin–orbit shift from r²SCAN in VASP, lined up by the atoms' potentials in each slab's middle, and followed to the interface along any field there.", "check_against_measurements": {"summary": "The barriers were compared with published measurements on 249 pairs, whatever face was measured and with a pair's two barriers related by its measured gap, and were 0.45 eV off for electrons and 0.53 for holes (root mean square), with the largest misses on wide gaps. Their differences between two substrates under one metal beat predicting none, though for electrons only narrowly without the gaps of over 5 eV, but those between two metals on one substrate didn't: they were 0.44 eV off against 0.38, though 70% of those measured at 0.2 eV or more had the right sign. The works were compared with those of 62 pairs, mostly from liquid drops on ceramics or glass and then raised by 28% (the median by which the solid metals' calculated surface energies exceed their liquids' measured surface tensions), and were 0.76 J/m² too high on average, most of all on nitrides, SiC and diamond, and their differences were worse than predicting none (1.04 against 0.54 J/m²). The dipole is unchecked. Where two metals' barriers were calculated to differ by 0.65 eV or more, the measured difference was typically a third of that, so a ranking of metals is the calculation's, and may not hold in real contacts. The 25 electron barriers that were calculated at 0.6 eV or less, with 1.5 eV or more for holes, were 0.5 eV too low on average. About a fifth of the library was added after this comparison: most of its magnets, ordered alloys and semimetals, every crystal of over 24 atoms, and those with Pr, Nd or a noble gas. Eleven electron barriers with those metals, seven of them Cr's, were then 0.77 eV off, or 0.43 without Cr on BN, which was 2.2 eV too low. Three more were stopped unfinished.", "properties": {"electron barrier": {"bar": "missed, with an error in a change of substrate of 0.63 eV, against a bar of 0.40 and 1.31 for predicting no change", "least_change_taken_as_resolved": "0.65 eV"}, "hole barrier": {"bar": "missed, with an error in a change of substrate of 0.80 eV, against a bar of 0.40 and 1.71 for predicting no change", "least_change_taken_as_resolved": "0.8 eV"}}, "failed": {"a barrier's change between two metals on one substrate": "an error of 0.44 eV, against a bar of 0.40 and 0.38 for predicting no change", "work of separation": "an error in a change of 1.04 J/m², against a bar of 0.45 and 0.54 for predicting no change"}}, "known_limit": "Against measurements of liquid metals on crystals with a gap, this method's works of separation did worse than predicting no change. They are those of ideal, clean faces, and can be many times the measured ones, above all on diamond, SiC and nitrides.", "warnings": ["Nothing tests how far the two crystals would react in time, or whether this interface could be grown. Other faces, endings or oxygen contents can give very different values."], "caution": "Some of these results are doubtful; see the notes after them.", "substrate": {"formula": "BaTe3", "space_group": "P-42_1m", "lattice_lengths_A": [7.971, 7.971, 4.426], "face": "(100)", "cells_in_the_ending": 1, "outer_planes_before_relaxing": "Te, BaTe at 1.6 Å", "on_the_relaxed_bare_face": "each element's outermost atom lies at a depth of 0.0 Å for Te and 2.0 Å for Ba", "hse06_gap_eV": 1.38, "r2scan_rvv10_gap_without_spin_orbit_coupling_eV": 1.07, "spin_orbit_coupling_included": true, "bare_ionisation_energy_eV": 5.69, "bare_electron_affinity_eV": 4.3}, "film": {"formula": "ThIr5", "space_group": "P6/mmm", "lattice_lengths_A": [5.281, 5.281, 4.333], "face": "(10-10)", "cells_in_the_ending": 1, "outer_planes_before_relaxing": "ThIr, Ir at 1.5 Å, Ir₂ at 2.3 Å", "on_the_relaxed_bare_face": "each element's outermost atom lies at a depth of 0.0 Å for Ir and 0.4 Å for Th", "note": "The lattice lengths are the unstrained crystal's, and the bare levels the strained film's.", "bare_work_function_eV": 3.46}, "fit": "3 cells of ThIr₅(10-10) on 2 of BaTe₃(100), with [0001] along [001], in 70.6 Å² and 102 atoms; the film is strained by +2.2% and +0.6% in the plane and −1.2% along its normal", "values": {"electron_barrier_eV": 0.76, "hole_barrier_eV": 0.62, "work_of_separation_J_per_m2": 2.51, "shortest_distance_across_A": 2.67, "interface_dipole_eV": -1.6}, "standard_errors": {}, "definitions": {"electron_barrier_eV": "The substrate's conduction edge less the Fermi level.", "hole_barrier_eV": "The Fermi level less the substrate's valence edge.", "work_of_separation_J_per_m2": "The energy to part the interface into two relaxed slabs, with the film still strained.", "shortest_distance_across_A": "The shortest distance between an atom of the substrate and one of the film.", "interface_dipole_eV": "How far joining raises the film's levels against the substrate's, from where a common vacuum level puts them."}, "search": ["the learned potential PET-MAD, with D3's dispersion, relaxed 32 placings of 2 pairs of endings, and has a work of separation of 2.74 J/m² for this one", "BaTe₃ ends, before relaxing and in one cell of its face, in Te, BaTe at 1.6 Å", "ThIr₅ ends, before relaxing and in one cell of its face, in ThIr, Ir at 1.5 Å, Ir₂ at 2.3 Å"], "other_endings": ["in the same DFT with ThIr₅ ending in Ir, Ir₂ at 0.8 Å, Ir at 1.5 Å, which ranks 0.85 J/m² behind: electron barrier 0.80 eV, hole barrier 0.58 eV, dipole +0.56 eV and work of separation 1.63 J/m², with a bare work function of 5.67 eV for ThIr₅ and Ir–Te nearest across (its joined cell's furthest atom, of Te, moved 2.43 Å; less sure, for a rearranged joined cell and the start of a reaction or of mixing)"], "bonding": "shortest distance across 2.67 Å (Ir–Te, the film's atom first); contacts within 1.17 times their covalent radii and 0.7 Å of both atoms' shortest: Ir–Te 9.9 per nm² at 2.67–3.14 Å, Th–Te 11.3 per nm² at 3.21–3.34 Å", "structure": {"cell_A": [[4.426, 0.0, 0.0], [0.0, 15.942, 0.0], [0.0, 0.0, 50.4]], "symbols": "Te Ba Te Te Te Ba Te Te Te Ba Te Te Te Ba Te Te Te Ba Te Te Te Ba Te Te Te Ba Te Te Te Ba Te Te Te Ba Te Te Te Ba Te Te Te Ba Te Te Te Ba Te Te Ir Ir Ir Ir Th Ir Ir Ir Ir Ir Th Ir Ir Ir Ir Ir Th Ir Ir Ir Ir Ir Th Ir Ir Ir Ir Ir Th Ir Ir Ir Ir Ir Th Ir Ir Ir Ir Ir Th Ir Ir Ir Ir Ir Th Ir Ir Ir Ir Ir Th Ir", "substrate_atoms": 48, "positions_from_the_learned_potential_A": [[2.18, 1.98, 6.73], [0.0, 3.97, 8.73], [3.93, 0.34, 8.17], [2.25, 6.57, 9.79], [2.22, 2.36, 10.86], [0.0, 0.0, 12.4], [0.54, 3.99, 12.4], [2.2, 5.59, 14.01], [2.23, 1.6, 14.79], [0.0, 3.99, 16.39], [3.89, 0.0, 16.39], [2.23, 6.37, 17.99], [2.2, 2.38, 18.77], [0.0, 0.0, 20.38], [0.54, 3.99, 20.38], [2.2, 5.59, 21.98], [2.23, 1.6, 22.76], [0.0, 3.99, 24.36], [3.89, 0.0, 24.36], [2.33, 6.22, 26.09], [2.13, 3.18, 27.02], [4.38, 0.56, 27.89], [2.16, 2.23, 30.16], [4.38, 6.0, 30.29], [2.18, 9.95, 6.73], [0.0, 11.95, 8.73], [3.93, 8.31, 8.17], [2.25, 14.54, 9.79], [2.22, 10.33, 10.86], [0.0, 7.97, 12.4], [0.54, 11.96, 12.4], [2.2, 13.56, 14.01], [2.23, 9.57, 14.79], [0.0, 11.96, 16.39], [3.89, 7.97, 16.39], [2.23, 14.34, 17.99], [2.2, 10.36, 18.77], [0.0, 7.97, 20.38], [0.54, 11.96, 20.38], [2.2, 13.56, 21.98], [2.23, 9.57, 22.76], [0.0, 11.96, 24.36], [3.89, 7.97, 24.36], [2.34, 14.29, 26.03], [2.13, 10.93, 26.93], [4.39, 8.57, 27.75], [4.38, 11.0, 30.31], [2.16, 14.46, 29.97], [4.39, 13.69, 43.67], [2.17, 12.44, 43.2], [2.17, 9.63, 43.2], [4.39, 11.03, 43.02], [4.36, 8.38, 40.9], [2.17, 11.04, 41.07], [4.39, 11.04, 39.57], [2.17, 9.71, 38.79], [2.17, 12.37, 38.78], [4.39, 8.38, 38.03], [4.39, 11.1, 36.59], [2.17, 8.35, 36.53], [4.38, 13.81, 35.08], [2.16, 12.6, 34.09], [2.17, 9.92, 34.39], [4.38, 11.2, 33.59], [4.37, 13.79, 32.16], [2.17, 11.02, 32.02], [4.39, 8.37, 43.67], [2.17, 7.13, 43.2], [2.17, 4.32, 43.2], [4.39, 5.72, 43.02], [4.36, 3.06, 40.9], [2.17, 5.73, 41.07], [4.39, 5.72, 39.57], [2.17, 4.4, 38.79], [2.17, 7.06, 38.78], [4.39, 3.07, 38.03], [4.36, 5.72, 36.6], [2.17, 3.06, 36.51], [4.38, 8.47, 35.17], [2.17, 7.27, 34.15], [2.16, 4.57, 34.32], [4.38, 5.86, 33.59], [4.38, 8.52, 32.35], [2.17, 5.83, 32.0], [4.39, 3.06, 43.67], [2.17, 1.81, 43.2], [2.17, 14.94, 43.2], [4.39, 0.4, 43.02], [4.36, 13.69, 40.9], [2.17, 0.41, 41.07], [4.39, 0.41, 39.57], [2.17, 15.03, 38.79], [2.17, 1.74, 38.78], [4.39, 13.7, 38.03], [4.33, 0.45, 36.58], [2.17, 13.61, 36.51], [4.39, 3.12, 35.1], [2.17, 1.94, 34.06], [2.16, 15.27, 34.47], [4.38, 0.52, 33.42], [4.37, 3.26, 32.24], [2.17, 0.29, 32.02]], "relaxed_positions_A": [[2.18, 1.98, 6.73], [0.0, 3.97, 8.73], [3.93, 0.34, 8.17], [2.25, 6.57, 9.79], [2.22, 2.36, 10.86], [0.0, 0.0, 12.4], [0.54, 3.99, 12.4], [2.2, 5.59, 14.01], [2.23, 1.6, 14.79], [0.0, 3.99, 16.39], [3.89, 0.0, 16.39], [2.23, 6.37, 17.99], [2.2, 2.38, 18.77], [0.0, 0.0, 20.38], [0.54, 3.99, 20.38], [2.2, 5.59, 21.98], [2.23, 1.6, 22.76], [0.0, 3.99, 24.36], [3.89, 0.0, 24.36], [2.3, 6.26, 26.03], [2.13, 3.12, 27.13], [4.36, 0.43, 27.89], [2.14, 2.28, 30.04], [4.37, 5.92, 30.17], [2.18, 9.95, 6.73], [0.0, 11.95, 8.73], [3.93, 8.31, 8.17], [2.25, 14.54, 9.79], [2.22, 10.33, 10.86], [0.0, 7.97, 12.4], [0.54, 11.96, 12.4], [2.2, 13.56, 14.01], [2.23, 9.57, 14.79], [0.0, 11.96, 16.39], [3.89, 7.97, 16.39], [2.23, 14.34, 17.99], [2.2, 10.36, 18.77], [0.0, 7.97, 20.38], [0.54, 11.96, 20.38], [2.2, 13.56, 21.98], [2.23, 9.57, 22.76], [0.0, 11.96, 24.36], [3.89, 7.97, 24.36], [2.29, 14.29, 25.98], [2.14, 10.92, 27.09], [4.39, 8.49, 27.76], [4.36, 11.03, 30.3], [2.14, 14.47, 29.93], [4.36, 13.79, 43.65], [2.15, 12.55, 43.18], [2.15, 9.74, 43.18], [4.36, 11.14, 43.0], [4.34, 8.48, 40.89], [2.15, 11.15, 41.05], [4.36, 11.14, 39.55], [2.15, 9.82, 38.77], [2.15, 12.48, 38.77], [4.36, 8.49, 38.01], [4.35, 11.17, 36.52], [2.15, 8.52, 36.48], [4.36, 13.83, 35.04], [2.15, 12.47, 34.17], [2.15, 9.83, 34.18], [4.36, 11.16, 33.44], [4.35, 13.8, 32.17], [2.15, 11.1, 31.9], [4.36, 8.48, 43.65], [2.15, 7.23, 43.18], [2.15, 4.42, 43.18], [4.36, 5.82, 43.0], [4.34, 3.17, 40.89], [2.15, 5.83, 41.05], [4.36, 5.83, 39.55], [2.15, 4.5, 38.77], [2.15, 7.16, 38.77], [4.36, 3.18, 38.01], [4.35, 5.83, 36.53], [2.15, 3.23, 36.47], [4.36, 8.51, 35.13], [2.15, 7.17, 34.23], [2.15, 4.51, 34.19], [4.36, 5.82, 33.51], [4.36, 8.43, 32.3], [2.15, 5.91, 31.91], [4.36, 3.17, 43.65], [2.15, 1.92, 43.18], [2.15, 15.05, 43.18], [4.36, 0.51, 43.0], [4.34, 13.8, 40.89], [2.15, 0.52, 41.05], [4.36, 0.51, 39.55], [2.15, 15.13, 38.77], [2.15, 1.85, 38.77], [4.36, 13.8, 38.01], [4.34, 0.52, 36.51], [2.15, 13.72, 36.46], [4.36, 3.15, 35.07], [2.14, 1.85, 34.14], [2.14, 15.18, 34.27], [4.36, 0.56, 33.36], [4.35, 3.27, 32.19], [2.14, 0.35, 31.9]], "largest_force_eV_per_A": 0.061}, "notes_on_the_results": {"warnings": ["The joined cell has rearranged, moving an atom of Te in BaTe₃ by 2.9 Å, and another search could end elsewhere.", "The crystals have begun to react or mix, and the values include that. These atoms have lost at least half of their shortest bonds to their own crystal, and are bonded to the other: 4 Te of BaTe₃ (from Te to Ir).", "In the joined cell, through much of the slab of BaTe₃, some distances between neighbours have changed by about 0.4 Å beyond any strain, so it may no longer have the structure that is named."]}, "run_times": ["structure search with the learned potential PET-MAD and D3 (102 atoms): 178 s on 16 vCPUs (AMD EPYC).", "r²SCAN+rVV10 potentials and edges of a bulk crystal in our DFT code (8 atoms): 6 s on 16 vCPUs (AMD EPYC).", "HSE06 band edges of a bulk crystal in our DFT code (8 atoms): 32 s on 16 vCPUs (Intel Xeon).", "r²SCAN+rVV10 relaxation of a slab in our DFT code, 5 runs (48 to 102 atoms): 139 to 1,811 s each on 16 vCPUs (Intel Xeon).", "r²SCAN+rVV10 single point of a slab in our DFT code, 5 runs (48 to 102 atoms): 79 to 769 s each on 16 vCPUs (Intel Xeon)."]}